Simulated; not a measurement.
{"formula": "Ca10(PO4)6Te", "space_group": "P-3", "property": "surface energy and band edges", "of": {"face": "(1 0 -1 1)", "terminations": ["O (out of 3 O), with Ca (out of Ca2Te) at 0.44 Å, 2 O (out of 3 O) at 0.93 Å and CaPO at 1.25 Å beneath it as cut", "O (out of 3 O), with CaTe (out of Ca2Te) at 0.45 Å, 2 O (out of 3 O) at 0.93 Å and CaPO at 1.25 Å beneath it as cut"]}, "method": {"name": "r²SCAN on a slab", "program": "dft"}, "notes": ["The cut isn't flat, but goes round some atoms.", "The cut breaks 15.5 Ca–O (2.34 to 2.64 Å) and 2.9 Ca–Te (3.10 Å) bonds per nm², besides 3.9 Ca–O (3.13 Å) contacts, for the two new faces together.", "The slab's two sides differ, so its energy and stress are their means, and any pair of numbers is in the order of the terminations.", "The slab is bare and stoichiometric. A learned potential (PET-OMat) chose its cut.", "The values leave out spin–orbit coupling.", "The remaining notes are on the crystal's structure and ground state.", "The gap in r²SCAN is typically 20 to 30% too narrow, by our tests.", "With spin–orbit coupling a gap in r²SCAN is usually too narrow, so it needn't be nearer the real one than the gap without."], "caution": "Some of these results are doubtful; see the notes after them.", "structure": {"cell": {"a": 9.58, "c": 6.847}, "sites": [["Ca", "2d", "1/3", "2/3", 0.0098], ["Ca", "2d", "1/3", "2/3", 0.5187], ["Ca", "6g", 0.0176, 0.273, 0.7398], ["P", "6g", 0.0302, 0.4024, 0.2476], ["O", "6g", 0.0735, 0.3096, 0.3977], ["O", "6g", 0.0965, 0.3964, 0.0461], ["O", "6g", 0.1171, 0.5838, 0.3031], ["O", "6g", 0.1548, 0.6706, 0.7523], ["Te", "1a", 0, 0, 0]], "relaxed_in": "r²SCAN", "starting_structure": "a guess, made by putting other elements into another crystal's structure, and relaxing or resizing it with learned potentials", "slab": {"atoms": 123, "thickness_A": 15.8, "surface_cell": {"a": 9.58, "b": 11.77, "gamma": 66.0}}}, "values": {"mean_surface_energy_J_per_m2": null, "ionisation_energy_eV": null, "electron_affinity_eV": null}, "ground_state": {"method": "r²SCAN", "program": "dft", "energy_above_hull_meV_per_atom": 0, "magnetic_order": "none"}, "notes_on_the_results": {"notes": ["As cut, the slab has an electric field inside, from a polar cut or from charge that passes between its sides, and it wasn't relaxed. Another termination of this face needn't have one. Such a field tilts a slab's levels, and makes its energy depend on its thickness. So its figures are unreliable, and none is given as a value.", "The remaining notes are on the crystal's structure and ground state.", "The ground state's band edges weren't searched for again with spin–orbit coupling, so its gap with that may be too wide."], "on_the_method": {"known_error": "None applies, since it gives no value."}}, "run_times": {"this_property": ["The learned potential PET-OMat, first guess at the structure, which DFT may not use (41 atoms): 8 s on 4 vCPUs (AMD EPYC).", "The learned potential PET-OMat, screening and relaxations of candidate slabs, 4 runs: from 4.5 min (at most 128 atoms, 1 face) to 18 min (at most 128 atoms, 9 faces) on 16 vCPUs (AMD EPYC), summing to 44 min.", "r²SCAN relaxation in a fixed cell, 6 runs (4 k-points, cell with vacuum): from 73 s (123 atoms, 7 steps) to 2.9 min (123 atoms, 8 steps) on 16 vCPUs (Intel Xeon), summing to 11 min.", "r²SCAN single point, 12 runs: from 14 s (41 atoms, 36 k-points) to 11 min (123 atoms, 30 k-points, cell with vacuum) on 16 vCPUs (Intel Xeon), summing to 29 min.", "r²SCAN single point, 2 runs (41 atoms, 30 k-points): 38 to 53 s each on 4 vCPUs (Intel Xeon).", "r²SCAN single point with band energies, 3 runs (123 atoms, cell with vacuum): from 2.1 min (9 k-points, bands at 6 k-points) to 4.2 min (6 k-points, bands at 14 k-points) on 16 vCPUs (Intel Xeon), summing to 10 min.", "r²SCAN single point with band energies, 2 runs (41 atoms, 12 k-points, bands at 1 k-point): 19 to 20 s each on 4 vCPUs (Intel Xeon).", "HSE06 single point with band energies (41 atoms, 12 k-points, bands at 1 k-point): 40 s on 16 vCPUs (Intel Xeon).", "HSE06 single point, 2 runs (82 atoms, 4 k-points, cell with vacuum): 2.6 to 3.3 min each on 16 vCPUs.", "Together these used 27 vCPU-hours.", "These runs were for 4 cuts of its faces together."]}}